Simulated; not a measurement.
{"reaction": "Ni(Me-amd)2 + SiH3N(CH3)2 → Ni(N(CH3)2)(Me-amd) + SiH3N(C(CH3)(NCH3))(CH3)", "what": "Exchange of ligands in the gas: Me-amd on Ni changes places with N(CH3)2 on the Si of SiH3N(CH3)2.", "abbreviations": {"Me-amd": "N,N'-dimethylacetamidinate, C4H9N2"}, "about": "One reaction of two uncharged molecules in the gas. The first is a precursor for atomic layer or chemical vapour deposition, a fragment of one or the product of its earlier exchanges, and the other a co-reactant, etchant, by-product or radical that it may meet. Such reactions run where doses overlap, and are only analogues of those on a surface. The reaction was listed by rule, so the same pair may react faster in another way, and its molecules may never have been made. Each is taken as a monomer, though some, such as BH3 and many of Al's, dimerise. Formulas show which atoms are joined, and no multiple bonds.", "method": {"program": "PySCF 2.15.1, in Gaussian basis sets with density fitting. Elements beyond Kr have scalar-relativistic core potentials, and lighter ones no relativity.", "search": "The learned potential OrbMol-v2 searched each molecule's shapes, conformers and spins. It sought the path from random guesses with the bonds half made, and by drawing the free molecules together, and followed each saddle down on both sides. Isomers of one complex are taken to interconvert freely.", "structures": "The lowest few forms of each molecule and the lowest path's saddles were relaxed in ωB97X-D3(BJ), in def2-TZVP with def2-SVP on C and H. So were that path's intermediates, and the reactants' complex and the deepest one where the potential binds them by over 34 kJ/mol, in one whole spin. That functional also gave the harmonic vibrations (by finite differences), the dipoles, the Mayer bond orders and the Hirshfeld charges, whose free atoms are spherical, spin-restricted Hartree–Fock ones. A structure that is marked as repeated is ωB97X-V's instead, as are its vibrations.", "energies": "Single points on those structures in def2-TZVPD, with no counterpoise correction. ωB97M-V is the main method, and each molecule has the spin that is lowest in it. Open shells are unrestricted, and so is a singlet saddle, pair's complex or molecule with a partly filled d shell, where ωB97X-D3(BJ) finds that lower. Those states were tested for stability only in that functional, from which the others start. The d⁰ molecules of Cr, Ru and Os were tested too, unless a doubt says otherwise, but are taken as open shells only where all four functionals prefer that by 8 kJ/mol or more, since exact exchange favours it. Other singlet molecules are restricted and untested. r²SCAN has no exact exchange, and usually puts barriers too low. Spin–orbit coupling is left out, but for the levels of free O, OH and halogen atoms, which are from separate first-order PBE0 runs in our DFT code.", "thermal_terms": "Ideal gases at 1 bar, of rigid rotors with unscaled harmonic vibrations, each in one conformer. The entropy of modes under about 100 cm⁻¹ is damped by Grimme's formula. All the methods share these terms.", "rates": "Transition-state theory from the free reactants over each saddle, with Eckart's tunnelling. That is in series with their meeting, as hard spheres 5 Å across, and with the products' parting, by detailed balance with such a meeting (or for a single product, with its falling apart at kT/h). They're forward rates, in the limit of high pressure, with any complex in a steady state. An error of 10 kJ/mol changes one eightfold at 300 °C. The shared entropies' error can be tenfold too, and isn't in the spread."}, "known_errors": ["Against measurements on small molecules, ωB97M-V missed three of our five marks. Its reaction enthalpies are off by 7 kJ/mol on average (8%) in 27 cases with no transition metal, which passed, and by 20 (24%) in 14 with one, which missed. Its 16 rates of abstraction are off threefold on average, which passed. Its 12 other rates are off twentyfold, and their changes between like cases by 106%, which missed. The worst are its only two of transition metals: Ti(NMe2)4 with NH3 is ten million times too slow, for no known reason, and Fe(CO)4 with H2, which changes spin, 20,000 times too fast. Its 20 activation energies are off by 7 kJ/mol (42%), which missed. In that order CCSD(T), which lacks that Ti case, is off by 6%, 16%, elevenfold, eightfold and 21%. Four more cases have no calculated rate. Nearly all the rates are of silanes and germanes, and none is of Mo, W, Ru, Rh or Ir, nor of an exchange between centres, a silylation, an addition to an oxo or a transfer of O.", "In 47 random cases with a rate, most of them small, a separate search from other random starts gave one over ten times higher in 1 (2%), by 300,000 times, and over ten times lower in 2.", "DFT refines only the potential's lowest saddle for a stage, unless that fails. "], "molecules": {"Ni(Me-amd)2": {"spin": "singlet", "other_spins_over_it_kJ_mol": {"triplet": {"ωB97M-V": 24.0, "PW6B95-D3(BJ)": 24.0, "PBE0-D3(BJ)": 18.0, "r²SCAN-D4": 35.5}}, "reacting_bonds": ["Ni–N 1.92 Å, order 0.61; summed over that group's 2 donor atoms, 1.21"], "charges_e": ["Ni +0.18"], "dipole_D": 0.03, "symmetry_number": 2}, "SiH3N(CH3)2": {"spin": "singlet", "reacting_bonds": ["Si–N 1.72 Å, order 1.11"], "charges_e": ["Si +0.34"], "dipole_D": 1.06, "symmetry_number": 1}, "Ni(N(CH3)2)(Me-amd)": {"spin": "triplet", "other_spins_over_it_kJ_mol": {"singlet, as one determinant that mixes spins (⟨S²⟩ is 0.46 in ωB97M-V), so the pure spin's gap can be twice this": {"ωB97M-V": 23.3, "PW6B95-D3(BJ)": 20.7, "PBE0-D3(BJ)": 25.2, "r²SCAN-D4": 16.6}}, "reacting_bonds": ["Ni–N 1.79 Å, order 1.04"], "charges_e": ["Ni +0.32"], "dipole_D": 1.55, "symmetry_number": 1}, "SiH3N(C(CH3)(NCH3))(CH3)": {"spin": "singlet", "reacting_bonds": ["Si–N 1.76 Å, order 0.94; summed over that group's 2 donor atoms, 1.14"], "charges_e": ["Si +0.32"], "dipole_D": 3.19, "symmetry_number": 1}}, "reaction_enthalpy_at_298_K_kJ_mol": {"ωB97M-V": 78.8, "PW6B95-D3(BJ)": 74.7, "PBE0-D3(BJ)": 67.2, "r²SCAN-D4": 75.8, "range": "11.6 kJ/mol, 16% of their mean size", "signs": "agree"}, "of_which_zero_point_kJ_mol": -0.5, "reaction_entropy_at_298_K_J_mol_K": 23.3, "ωB97M-V_reaction_free_energy_at_1_bar_kJ_mol": {"100 °C": 69.8, "200 °C": 66.8, "300 °C": 63.8, "400 °C": 60.6}, "paths": [{"whole_spin": "singlet", "tries": 96, "path": "The lowest found. A lower one may exist.", "stages": [{"saddle_between": "the reactants' complex and an intermediate with both the old and the new bonds, by descents on the potential, whose saddle is like this one", "imaginary_mode_cm-1": "116i", "enthalpy_over_the_free_reactants_at_298_K_kJ_mol": {"ωB97M-V": 1.0, "PW6B95-D3(BJ)": 9.0, "PBE0-D3(BJ)": 8.3, "r²SCAN-D4": 8.6, "range": "8.0 kJ/mol, of values near zero", "signs": "too near zero to tell"}, "of_which_zero_point_kJ_mol": 8.6, "entropy_at_298_K_J_mol_K": -214.7, "parting": ["Ni–N 1.89 Å, order 0.60; summed over that group's 2 donor atoms, 0.66", "Si–N 1.79 Å, order 0.89"], "forming": ["Ni–N 2.02 Å, order 0.45", "Si–N 3.01 Å, order 0.05"], "charge_on_the_first_reactants_atoms_e": -0.17, "structure_Å": "Ni 0.00 0.00 0.00; C -2.24 0.18 1.89; H -3.23 -0.28 1.69; H -1.59 -0.60 2.33; H -2.39 0.94 2.68; N -1.60 0.69 0.71; C -2.01 1.82 0.10; C -3.21 2.55 0.68; H -4.07 1.87 0.74; H -3.49 3.42 0.07; H -2.99 2.89 1.70; N -1.37 2.18 -0.98; C -1.78 3.36 -1.71; H -1.11 3.49 -2.57; H -2.81 3.29 -2.12; H -1.72 4.29 -1.11; C 2.93 -0.94 -1.15; H 2.57 -1.77 -1.78; H 3.23 -0.11 -1.82; H 3.84 -1.30 -0.65; N 1.91 -0.56 -0.20; C 2.19 0.24 0.83; C 3.57 0.75 1.16; H 3.60 1.23 2.14; H 3.88 1.48 0.40; H 4.29 -0.08 1.14; N 1.08 0.55 1.48; C 0.94 1.64 2.40; H 0.87 2.62 1.89; H 1.78 1.69 3.12; H 0.02 1.51 2.98; C -0.63 -2.23 -1.54; H 0.40 -2.45 -1.25; H -1.30 -2.60 -0.74; H -0.88 -2.77 -2.47; N -0.81 -0.77 -1.69; C -0.03 -0.26 -2.84; H -0.42 -0.66 -3.79; H -0.09 0.83 -2.84; H 1.02 -0.57 -2.75; Si -2.53 -0.40 -2.01; H -3.39 -0.45 -0.81; H -2.95 -1.54 -2.88; H -2.71 0.81 -2.83"}, {"no_barrier": "On the potential the free products can fall together into an intermediate with both the old and the new bonds with no barrier. ωB97X-D3(BJ) single points at 22 places on that approach, from +29 to -105 kJ/mol over those molecules in their lowest spins, show none over 4 kJ/mol, though one between two of them wouldn't show, and that functional and basis tend to bind more than ωB97M-V does."}], "lowest_complexes_found": [{"what": "an intermediate with both the old and the new bonds", "enthalpy_over_the_free_reactants_at_298_K_kJ_mol": {"ωB97M-V": -37.2, "PW6B95-D3(BJ)": -33.5, "PBE0-D3(BJ)": -35.6, "r²SCAN-D4": -39.9, "range": "6.4 kJ/mol, 18% of their mean size", "signs": "agree"}, "entropy_at_298_K_J_mol_K": -237.1, "parting": ["Ni–N 1.91 Å, order 0.58", "Si–N 1.98 Å, order 0.61"], "forming": ["Ni–N 1.94 Å, order 0.57", "Si–N 1.84 Å, order 0.80"], "charge_on_the_first_reactants_atoms_e": 0.17}, {"what": "the reactants' complex", "enthalpy_over_the_free_reactants_at_298_K_kJ_mol": {"ωB97M-V": -32.4, "PW6B95-D3(BJ)": -34.1, "PBE0-D3(BJ)": -37.9, "r²SCAN-D4": -47.8, "range": "15.4 kJ/mol, 40% of their mean size", "signs": "agree"}, "entropy_at_298_K_J_mol_K": -226.6, "parting": ["Ni–N 1.88 Å, order 0.61", "Si–N 1.75 Å, order 1.11"], "forming": ["Ni–N 2.98 Å, order 0.00", "Si–N 1.91 Å, order 0.76"], "other_bonds_between_the_two": ["Ni–Si 2.48 Å, order 0.33", "Ni–H 1.55 Å, order 0.55"], "charge_on_the_first_reactants_atoms_e": 0.13}]}, {"whole_spin": "triplet", "tries": 224, "path": "The lowest found. A lower one may exist.", "stages": [{"saddle_between": "the reactants' complex and an intermediate with both the old and the new bonds, by descents on the potential, whose saddle is like this one", "imaginary_mode_cm-1": "225i", "enthalpy_over_the_free_reactants_at_298_K_kJ_mol": {"ωB97M-V": -16.7, "PW6B95-D3(BJ)": -3.5, "PBE0-D3(BJ)": -15.2, "r²SCAN-D4": 0.1, "range": "16.8 kJ/mol, 189% of their mean size", "signs": "too near zero to tell"}, "of_which_zero_point_kJ_mol": 6.3, "entropy_at_298_K_J_mol_K": -197.3, "parting": ["Ni–N 2.09 Å, order 0.36; summed over that group's 2 donor atoms, 0.63", "Si–N 1.93 Å, order 0.68"], "forming": ["Ni–N 2.01 Å, order 0.49", "Si–N 1.96 Å, order 0.62"], "charge_on_the_first_reactants_atoms_e": 0.16, "spin_on_them": 1.9, "structure_Å": "Ni 0.00 0.00 0.00; C -2.45 0.41 2.25; H -3.28 -0.32 2.21; H -1.72 0.05 2.99; H -2.84 1.38 2.59; N -1.79 0.49 0.96; C -2.28 1.11 -0.06; C -3.53 1.93 -0.11; H -4.17 1.52 -0.91; H -3.30 2.97 -0.37; H -4.08 1.91 0.84; N -1.53 0.89 -1.22; C -1.47 1.99 -2.19; H -2.44 2.20 -2.65; H -1.07 2.90 -1.71; H -0.77 1.70 -2.99; C 2.72 0.91 -1.66; H 3.17 0.08 -2.24; H 2.09 1.49 -2.37; H 3.55 1.57 -1.35; N 1.90 0.47 -0.56; C 2.40 -0.24 0.45; C 3.88 -0.53 0.58; H 4.13 -1.00 1.54; H 4.46 0.40 0.47; H 4.19 -1.21 -0.23; N 1.47 -0.67 1.28; C 1.75 -1.52 2.41; H 2.24 -2.47 2.14; H 0.80 -1.78 2.90; H 2.38 -1.02 3.18; C -1.00 -2.73 -0.25; H -0.11 -3.15 0.24; H -1.71 -2.43 0.54; H -1.47 -3.53 -0.85; N -0.65 -1.57 -1.07; C 0.41 -1.95 -2.01; H 0.08 -2.78 -2.67; H 0.66 -1.09 -2.65; H 1.32 -2.25 -1.47; Si -2.17 -0.81 -1.97; H -3.18 -1.38 -1.02; H -1.88 -1.70 -3.15; H -3.13 0.07 -2.79"}, {"repeated": "So it was repeated in ωB97X-V, which gave any structure and vibrations here. ", "imaginary_mode_cm-1": "82i", "enthalpy_over_the_free_reactants_at_298_K_kJ_mol": {"ωB97M-V": 17.7, "PW6B95-D3(BJ)": 29.0, "PBE0-D3(BJ)": 17.7, "r²SCAN-D4": 29.1, "range": "11.4 kJ/mol, 49% of their mean size", "signs": "agree"}, "of_which_zero_point_kJ_mol": 3.4, "entropy_at_298_K_J_mol_K": -199.0, "parting": ["Ni–N 2.02 Å, order 0.44", "Si–N 2.66 Å, order 0.20"], "forming": ["Ni–N 1.88 Å, order 0.73", "Si–N 1.79 Å, order 0.90"], "charge_on_the_first_reactants_atoms_e": 0.16, "spin_on_them": 1.84, "structure_Å": "Ni 0.00 0.00 0.00; C -1.77 0.82 -3.90; H -1.20 0.05 -4.45; H -2.78 0.91 -4.35; H -1.25 1.78 -4.05; N -1.80 0.51 -2.46; C -1.76 -0.84 -2.15; C -2.47 -1.81 -3.07; H -3.10 -1.29 -3.81; H -1.75 -2.45 -3.60; H -3.12 -2.47 -2.47; N -1.13 -1.26 -1.11; C -1.15 -2.67 -0.76; H -2.17 -3.02 -0.50; H -0.50 -2.83 0.12; H -0.77 -3.31 -1.58; C 2.34 -2.08 1.12; H 2.48 -3.02 0.55; H 1.70 -2.32 1.99; H 3.33 -1.80 1.53; N 1.72 -1.03 0.36; C 2.29 -0.52 -0.73; C 3.63 -0.99 -1.25; H 3.97 -0.41 -2.11; H 4.38 -0.91 -0.45; H 3.56 -2.05 -1.54; N 1.53 0.40 -1.31; C 1.84 1.03 -2.57; H 2.85 1.47 -2.60; H 1.12 1.85 -2.74; H 1.75 0.33 -3.43; C -1.27 1.92 1.73; H -0.33 2.44 1.46; H -1.21 1.66 2.81; H -2.09 2.65 1.62; N -1.47 0.75 0.90; C -2.67 0.05 1.31; H -2.59 -0.32 2.35; H -2.86 -0.82 0.66; H -3.57 0.70 1.27; Si -2.08 1.93 -1.41; H -0.86 2.62 -0.91; H -2.54 2.85 -2.50; H -3.27 1.85 -0.53"}]}], "rates": {"whole_spin": "singlet", "°C": [100, 200, 300, 400], "log10_rate_constant_cm3_per_molecule_and_s": {"ωB97M-V": [-19.4, -17.6, -17.2, -17.0], "PW6B95-D3(BJ)": [-19.1, -18.3, -17.9, -17.6], "PBE0-D3(BJ)": [-18.8, -18.2, -17.9, -17.6], "r²SCAN-D4": [-19.2, -18.3, -17.9, -17.6], "range": [0.6, 0.7, 0.7, 0.6]}, "ωB97M-V_log10_chance_per_collision": [-9.8, -8.1, -7.8, -7.6], "ωB97M-V_limited_at_300_°C_by": "a saddle", "ωB97M-V_tunnelling_factor_at_the_highest_saddle": [1.0, 1.0, 1.0, 1.0]}, "doubts": ["Some of these results are doubtful; see the notes after them."], "notes_on_the_results": {"doubts": ["The singlet saddle mixes spins (⟨S²⟩ is 0.18 in ωB97M-V, for 0), so one determinant describes it poorly, and nothing was projected out.", "The rate is the singlet path's, which the products in their lowest spins can reach only by a change of spin. That crossing wasn't calculated, and can make it far slower, unless they can first form in that spin at little cost.", "Its highest saddle lies below the free reactants in electronic energy, where transition-state theory overstates the rate. No barrier was sought on the way into the complex before it."]}, "run_times": ["search over shapes, conformers and spins, with the learned potential OrbMol-v2, 2 runs (25 to 31 atoms): 117 to 342 s each on 16 vCPUs (AMD EPYC, Intel Xeon).", "ωB97X-D3(BJ) relaxations and vibrations, and single points in four functionals, in PySCF (31 atoms): 16,177 s on 16 vCPUs (AMD EPYC).", "search over shapes, conformers and spins, with the learned potential OrbMol-v2, 2 runs (13 to 19 atoms): 20 to 140 s each on 4 vCPUs (AMD EPYC).", "ωB97X-D3(BJ) relaxations and vibrations, and single points in four functionals, in PySCF (13 atoms): 245 s on 4 vCPUs (AMD EPYC).", "ωB97X-D3(BJ) relaxations and vibrations, and single points in four functionals, in PySCF, 2 runs (19 to 25 atoms): 588 to 20,955 s each on 8 vCPUs (AMD EPYC).", "search for a reaction's path, with the learned potential OrbMol-v2, 2 runs (44 atoms): 3,974 to 5,111 s each on 16 vCPUs (AMD EPYC).", "ωB97X-D3(BJ) saddle search and vibrations, and single points in four functionals, in PySCF, 3 runs (44 atoms): 20,014 to 24,307 s each on 32 vCPUs (AMD EPYC).", "ωB97X-D3(BJ) single points along a path, in PySCF (44 atoms): 10,008 s on 32 vCPUs (AMD EPYC).", "ωB97X-D3(BJ) relaxation of a complex, its vibrations, and single points in four functionals, in PySCF, 2 runs (44 atoms): 15,012 to 36,945 s each on 32 vCPUs (AMD EPYC).", "ωB97X-V saddle search and vibrations, and single points in four functionals, in PySCF (44 atoms): 31,793 s on 32 vCPUs (AMD EPYC).", "search for a reaction's path, with the learned potential OrbMol-v2 (44 atoms): 2,773 s on 32 vCPUs (AMD EPYC)."]}